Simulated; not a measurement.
{"formula": "Ga4SiSe7", "space_group": "Pc", "property": "orbital make-up of the electronic states", "method": {"name": "r²SCAN+rVV10, with Löwdin's projections of the states", "program": "our DFT code", "known_error": "In our tests on 61 crystals, our DFT code and VASP agreed within 0.05 eV on a centre and 1 point on a share nine times in ten, but another choice of orbitals often changes a share by 10 to 60% of itself, and typically moves a centre by 0.1 eV, or by 0.3 for an early metal's d and 0.7 for a metal's p."}, "notes": ["Our DFT code projects the states on free atoms' orbitals, made orthogonal by Löwdin's method, and our own script averages over energy, so counts and shares are approximate.", "A shell's centre is the mean energy of the middle 80% of its filled states, over all its element's atoms, and its marks are the means around their 10% and 90% points. Its count includes its share of the bonds, so a formally empty shell has one too.", "Energies are from the valence-band top, and states are counted down to −17 eV. A shell may have gaps between its marks, so its centre is a mean and needn't be a level. Weight in a distant band can pull a mark far out, and the centre too.", "The shares of the highest filled and the lowest empty state are means over any states that are degenerate with them. Those within 0.3 eV can differ, since a flatter band nearby can outweigh that state.", "The rest of the states lies in shells that aren't named, such as most elements' outer s, or in no orbital, as between the atoms.", "These states are calculated without spin–orbit coupling, which would split Se 4p.", "The remaining notes are on the crystal's structure and ground state.", "The gap in r²SCAN+rVV10 is typically 20 to 30% too narrow, by our tests."], "caution": "The crystal's structure or ground state is in some doubt; see the notes after the results.", "values": {"filled_shells": {"Ga 4s": {"electrons_per_atom": 1.0, "centre_eV": -7.31, "lower_mark_eV": -13.7, "upper_mark_eV": -4.3}, "Ga 4p": {"electrons_per_atom": 1.7, "centre_eV": null, "lower_mark_eV": null, "upper_mark_eV": -1.8}, "Si 3p": {"electrons_per_atom": 2.0, "centre_eV": null, "lower_mark_eV": null, "upper_mark_eV": -0.3}, "Se 4p": {"electrons_per_atom": 4.4, "centre_eV": -2.75, "lower_mark_eV": -6.1, "upper_mark_eV": -0.7}}, "shares_within_0.3_eV_of_the_valence_band_top_percent": {"Se 4p": 63, "Si 3p": 16, "Ga 4p": 3, "Ga 4s": 1, "the rest": 18}, "shares_within_0.3_eV_of_the_conduction_band_bottom_percent": {"Ga 4s": 31, "Se 4p": 28, "Ga 4p": 13, "Si 3p": 11, "the rest": 17}, "shares_of_the_highest_filled_state_percent": {"Se 4p": 59, "Si 3p": 16, "Ga 4p": 3, "Ga 4s": 1, "the rest": 20}, "shares_of_the_lowest_empty_state_percent": {"Ga 4s": 40, "Se 4p": 30, "Ga 4p": 8, "Si 3p": 5, "the rest": 17}}, "structure": {"cell": {"a": 7.483, "b": 6.718, "c": 13.011, "beta": 107.84}, "sites": [["Ga", "2a", 0, 0.081, 0], ["Ga", "2a", 0.2588, 0.4217, 0.5072], ["Ga", "2a", 0.3834, 0.2505, 0.2465], ["Ga", "2a", 0.5172, 0.0863, 0.0038], ["Si", "2a", 0.8777, 0.3075, 0.2257], ["Se", "2a", 0.0974, 0.0483, 0.1961], ["Se", "2a", 0.2162, 0.2509, 0.9231], ["Se", "2a", 0.3594, 0.413, 0.6961], ["Se", "2a", 0.5001, 0.2597, 0.4447], ["Se", "2a", 0.6242, 0.0524, 0.1999], ["Se", "2a", 0.7294, 0.2785, 0.9457], ["Se", "2a", 0.9602, 0.2566, 0.4271]], "relaxed_in": "r²SCAN+rVV10", "starting_structure": "a guess, made by putting other elements into another crystal's structure, and relaxing or resizing it with learned potentials"}, "ground_state": {"method": "r²SCAN+rVV10", "program": "our DFT code", "energy_above_hull_meV_per_atom": 89, "magnetic_order": "none"}, "notes_on_the_results": {"notes": ["Part of Ga 4p lies far down, among the s bands, which pull its lower mark down to −13.4 eV, and can pull its centre too, which comes out at −5.72 eV, so neither is given as a value.", "Part of Si 3p lies far down, among the s bands, which pull its lower mark down to −10.9 eV, and can pull its centre too, which comes out at −3.04 eV, so neither is given as a value.", "The remaining notes are on the crystal's structure and ground state.", "The crystal's relaxation moved far from the starting structure."]}, "run_times": {"this_property": ["Our DFT code, r²SCAN+rVV10 single point with density of states (24 atoms, 48 k-points, 360-point k-mesh for the density of states): 2.3 min on 16 vCPUs (AMD EPYC)."]}}